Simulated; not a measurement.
{"formula": "Gd4GeO8", "space_group": "Pnma", "property": "orbital make-up of the electronic states", "method": {"name": "r²SCAN, with Löwdin's projections of the states", "program": "our DFT code", "known_error": "In our tests on 61 crystals, our DFT code and VASP agreed within 0.05 eV on a centre and 1 point on a share nine times in ten, but another choice of orbitals often changes a share by 10 to 60% of itself, and typically moves a centre by 0.1 eV, or by 0.3 for an early metal's d and 0.7 for a metal's p."}, "notes": ["Our DFT code projects the states on free atoms' orbitals, made orthogonal by Löwdin's method, and our own script averages over energy, so counts and shares are approximate.", "A shell's centre is the mean energy of the middle 80% of its filled states, over all its element's atoms, and its marks are the means around their 10% and 90% points. Its count includes its share of the bonds, so a formally empty shell has one too.", "What a shell has below the lowest energy that is counted, as in the 2s bands of N, O and F, is left out, so its count can be short.", "r²SCAN puts Gd's filled 4f states about 3 eV too high, and its empty ones too low.", "Energies are from the valence-band top, and states are counted down to −12 eV, or −17 for Ge 4s. A shell may have gaps between its marks, so its centre is a mean and needn't be a level. Weight in a distant band can pull a mark far out, and the centre too.", "The shares of the highest filled and the lowest empty state are means over any states that are degenerate with them. Those within 0.3 eV can differ, since a flatter band nearby can outweigh that state.", "The d shell of Gd is wide enough to take in part of the neighbours' states, so its weight in the filled states can be too high.", "These states are calculated without spin–orbit coupling, which would split Gd 4f.", "The remaining notes are on the crystal's structure and ground state.", "The gap in r²SCAN is typically 20 to 30% too narrow, by our tests.", "r²SCAN can choose the wrong magnetic order, or give one to a crystal that really has none."], "caution": "Some of these results are doubtful; see the notes after them.", "values": {"filled_shells": {"Gd 5d": {"electrons_per_atom": 1.2, "centre_eV": -2.49, "lower_mark_eV": -4.1, "upper_mark_eV": -1.1}, "Gd 4f": {"electrons_per_atom": 7.1, "centre_eV": -2.3, "lower_mark_eV": -2.9, "upper_mark_eV": -1.4}, "Ge 4s": {"electrons_per_atom": 0.5, "centre_eV": -7.14, "lower_mark_eV": -7.2, "upper_mark_eV": -6.5}, "Ge 4p": {"electrons_per_atom": 1.0, "centre_eV": -4.35, "lower_mark_eV": -4.8, "upper_mark_eV": -2.8}, "O 2p": {"electrons_per_atom": 4.9, "centre_eV": -2.16, "lower_mark_eV": -4.2, "upper_mark_eV": -0.7}}, "shares_within_0.3_eV_of_the_valence_band_top_percent": {"O 2p": 82, "Gd 4f": 12, "Gd 5d": 3, "the rest": 3}, "shares_within_0.3_eV_of_the_conduction_band_bottom_percent": {"Gd 4f": 21, "Ge 4s": 11, "O 2p": 10, "Gd 5d": 4, "Ge 4p": 2, "the rest": 51}, "shares_of_the_highest_filled_state_percent": {"O 2p": 83, "Gd 4f": 12, "Gd 5d": 3, "the rest": 2}, "shares_of_the_lowest_empty_state_percent": {"Ge 4s": 12, "Gd 4f": 11, "O 2p": 9, "Gd 5d": 3, "Ge 4p": 2, "the rest": 63}}, "structure": {"cell": {"a": 18.364, "b": 7.23, "c": 5.525}, "sites": [["Gd", "4c", 0.0191, 0.25, 0.0235], ["Gd", "4c", 0.216, 0.25, 0.0287], ["Gd", "8d", 0.0986, 0.0059, 0.5285], ["Ge", "4c", 0.3191, 0.25, 0.4909], ["O", "4c", 0.1206, 0.25, 0.274], ["O", "4c", 0.122, 0.25, 0.774], ["O", "4c", 0.3358, 0.25, 0.807], ["O", "4c", 0.3993, 0.25, 0.3126], ["O", "8d", 0.0086, 0.5241, 0.259], ["O", "8d", 0.2277, 0.5578, 0.8722]], "relaxed_in": "r²SCAN", "starting_structure": "a guess, made by putting other elements into another crystal's structure, and relaxing or resizing it with learned potentials"}, "ground_state": {"method": "r²SCAN", "program": "our DFT code", "energy_above_hull_meV_per_atom": 0, "magnetic_order": "antiferromagnetic", "kind_of_order_is_decided_in_this_method": false}, "notes_on_the_results": {"notes": ["The rest of the states lies in shells that aren't named, such as most elements' outer s, or in no orbital, as between the atoms. At the conduction-band bottom it is so large that the named shells are a poor description. Most metals' empty p shells aren't projected on, so their neighbours' counts and shares take in part of that weight.", "The remaining notes are on the crystal's structure and ground state.", "The magnetic order is undecided, since the lowest states are too close to rank with confidence."]}, "run_times": {"this_property": ["Our DFT code, r²SCAN single point with density of states (52 atoms, 60 k-points, 240-point k-mesh for the density of states, spin-polarised): 28 min on 16 vCPUs (AMD EPYC)."]}}